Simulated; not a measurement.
{"formula": "AcTeBr", "space_group": "Pnma", "property": "effective masses", "method": {"name": "r²SCAN+rVV10 without spin–orbit coupling or phonons, as the bare bands' conductivity masses, averaged over each edge's carriers at 300 K", "program": "The DFT code and BoltzTraP2 26.3.1", "known_error": "In our tests against HSE06 with spin–orbit coupling, r²SCAN's mean masses were 8% off for the electrons of 12 semiconductors and 13% off for the holes of nine, which were mostly too light."}, "notes": ["A carrier's mass is the harmonic mean over directions.", "The distance to the next band is the least at one k-point, among the states within 0.1 eV of the edge.", "Spin–orbit coupling on its heavy atoms can change the masses markedly.", "The remaining notes are on the crystal's structure and ground state.", "The gap in r²SCAN+rVV10 is typically 20 to 30% too narrow, by our tests.", "With spin–orbit coupling a gap in r²SCAN+rVV10 is usually too narrow, so it needn't be nearer the real one than the gap without."], "values": {"electron_mass_mₑ": 0.45, "electron_masses_by_direction_mₑ": {"along b": 0.38, "along a": 0.44, "along c": 0.58}, "electron_density_of_states_mass_mₑ": 0.45, "effective_density_of_conduction_states_at_300_K_per_cm3": 7.6e+18, "conduction_bottom_at": "Γ", "distance_to_the_next_conduction_band_eV": 0.92, "hole_mass_mₑ": 0.75, "hole_masses_by_direction_mₑ": {"along c": 0.37, "along b": 1.2, "along a": 2.2}, "hole_density_of_states_mass_mₑ": 0.92, "effective_density_of_valence_states_at_300_K_per_cm3": 2.2e+19, "valence_top_at": "Γ", "distance_to_the_next_valence_band_eV": 0.13}, "structure": {"cell": {"a": 8.339, "b": 4.742, "c": 9.95}, "sites": [["Ac", "4c", 0.2483, 0.25, 0.1333], ["Te", "4c", 0.0422, 0.25, 0.8289], ["Br", "4c", 0.1346, 0.25, 0.4405]], "relaxed_in": "r²SCAN+rVV10", "starting_structure": "a guess, made by putting other elements into another crystal's structure, and relaxing or resizing it with learned potentials"}, "ground_state": {"method": "r²SCAN+rVV10", "program": "dft", "energy_above_hull_meV_per_atom": 0, "magnetic_order": "none"}, "run_times": {"this_property": ["r²SCAN+rVV10 single point with band energies, 6 runs (12 atoms, 45 k-points): from 17 s (bands at 36 k-points) to 2.1 min (bands at 320 k-points) on 16 vCPUs (Intel Xeon), summing to 6.0 min.", "BoltzTraP2, band interpolation and Boltzmann transport (12 atoms, 4 bands, 415 irreducible k-points): 8 s on 4 vCPUs (AMD EPYC).", "Together these used 97 vCPU-minutes."]}}